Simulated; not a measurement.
{"formula": "MgIn19", "space_group": "P4/mmm", "property": "relaxed structure and formation energy", "method": {"name": "r²SCAN", "program": "dft", "known_error": "On alloys and other crystals with few anions or none in our tests, it missed measured formation enthalpies by 0.05 eV per atom and volumes by 1.5% on average. Its competing phases and elements may have used any of our builds. Put on one zero, their energies agreed within 0.13 meV per atom in nine of ten, but about one magnetic run in fifty ended in another state."}, "notes": ["The hull is built from a list of measured and predicted phases of these elements, in the same method. Most of those were relaxed by a learned potential and then loosely by DFT, which in a few left the potential's cell as it was.", "The states at the Fermi level are averaged over about 0.1 eV.", "A label such as In1 counts that element's sites, in the structure's order.", "The formation energy is relative to hcp Mg and tetragonal In."], "values": {"formation_energy_eV_per_atom": -0.011, "energy_above_hull_meV_per_atom": 22, "cohesive_energy_eV_per_atom": 2.38, "band_gap_eV": 0.0, "states_at_fermi_level_per_eV_per_atom": 0.41, "unenhanced_sommerfeld_coefficient_mJ_per_K2_per_mol_of_atoms": 0.97, "density_g_per_cm3": 7.07, "volume_Å3_per_atom": 25.89, "magnetic_order": "none", "dimensions_of_bonding": 3, "is_polar": false, "nearest_neighbours_Å": {"In–In": 3.25, "Mg–In": 3.25}, "neighbours": {"Mg": "12 In (8 at 3.25 and 4 at 3.30 Å) [cuboctahedron]", "In1": "8 In at 3.25 Å and 4 Mg at 3.30 Å [cuboctahedron]", "In2, In3, In4, In5, In6 and In8": "12 In at 3.30 to 3.36 Å [cuboctahedron]", "In7": "2 Mg at 3.25 Å and 10 In (2 at 3.25, 4 at 3.30 and 4 at 3.34 Å) [cuboctahedron]"}, "lowest_mixture_of_other_formulas": [{"formula": "In", "space_group": "Cmce", "share_of_atoms": 0.825, "formation_energy_eV_per_atom": -0.019, "lies_below_the_elements_reference": true, "structure_is_by_analogy": true}, {"formula": "Mg2In5", "space_group": "P4/mbm", "share_of_atoms": 0.175, "formation_energy_eV_per_atom": -0.096, "structure_is_by_analogy": true}], "energy_above_that_mixture_meV_per_atom": 22}, "structure": {"cell": {"a": 4.666, "c": 23.782}, "sites": [["Mg", "1a", 0, 0, 0], ["In", "1c", 0.5, 0.5, 0], ["In", "2e", 0, 0.5, 0.5], ["In", "2g", 0, 0, 0.1958], ["In", "2g", 0, 0, 0.3985], ["In", "2h", 0.5, 0.5, 0.1955], ["In", "2h", 0.5, 0.5, 0.3985], ["In", "4i", 0, 0.5, 0.095], ["In", "4i", 0, 0.5, 0.2972]], "relaxed_in": "r²SCAN", "before_relaxation": {"source": "a guess, made by putting other elements into another crystal's structure, and relaxing or resizing it with learned potentials", "space_group": "P4/mmm", "cell": {"a": 4.688, "c": 23.338}, "sites": [["Mg", "1a", 0, 0, 0], ["In", "1c", 0.5, 0.5, 0], ["In", "2e", 0, 0.5, 0.5], ["In", "2g", 0, 0, 0.1954], ["In", "2g", 0, 0, 0.3985], ["In", "2h", 0.5, 0.5, 0.1971], ["In", "2h", 0.5, 0.5, 0.3994], ["In", "4i", 0, 0.5, 0.0959], ["In", "4i", 0, 0.5, 0.2977]]}}, "notes_on_the_results": {"notes": ["DFT reaches this structure both by itself and after a learned potential has taken the relaxation's first steps. No distortion of lower symmetry was looked for, except any that an order of spins or orbitals brings, so the crystal may be unstable against one.", "Another structure of this formula, one built by analogy with a form of MgCd₄In₁₅, in space group P4/mmm, which starts out like the crystal and relaxes to a lower minimum, lies 5 meV per atom below the crystal. That structure has a formation energy of −0.016 eV per atom and 25.9 Å³ per atom, and is listed with 20 atoms in its primitive cell. On its own mesh of k-points, that structure's gap is zero in r²SCAN.", "No moments survive from a start with parallel spins."]}, "run_times": {"relaxation_and_ground_state": ["The learned potential PET-MAD, first guess at the structure, which DFT may not use (20 atoms): 13 s on 4 vCPUs (AMD EPYC).", "r²SCAN single point, 3 runs (20 atoms): from 30 s (64 k-points, light settings) to 35 s (25 k-points, spin-polarised) on 4 vCPUs (Intel Xeon), summing to 99 s.", "r²SCAN single point (20 atoms, 64 k-points, spin-polarised, light settings): 18 s on 16 vCPUs (Intel Xeon).", "r²SCAN relaxation, 6 runs (20 atoms): from 7 s (32 k-points, 2 steps) to 92 s (400 k-points, 7 steps) on 16 vCPUs (Intel Xeon), summing to 3.3 min.", "r²SCAN single point with band energies (20 atoms, 98 k-points, bands at 62 k-points): 23 s on 16 vCPUs (Intel Xeon).", "Together these used 71 vCPU-minutes."]}}